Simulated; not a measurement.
{"formula": "Ba3YIrO6", "space_group": "R-3c", "property": "lattice thermal conductivity", "of": {"temperature_K": 600}, "method": {"name": "the phonons' Boltzmann equation with three-phonon, four-phonon and isotope scattering, and wave-like tunnelling between branches, on forces from r²SCAN", "program": "The DFT code, phono3py 4.13 and FourPhonon 1.3, with our own scripts for the force constants", "known_error": "In our test of r²SCAN near 300 K on 44 crystals that are bonded in three dimensions, it lay typically 13% above single crystals' measured values and 50% above polycrystals', and one in ten was off by a factor of 2."}, "notes": ["The crystal is taken as perfectly ordered, and any mixing of its elements on one kind of site, as in a solid solution, would usually lower the conductivity, and greatly if their masses differ widely.", "The conductivity is a mean over directions, for the perfect lattice as it is at 0 K, whether or not that survives to this temperature.", "The force constants were fitted to the forces in 64 randomly displaced supercells, with Born charges found by perturbation theory with r²SCAN.", "The strongest bonds set the cubic forces' share, which says little of a loosely held atom.", "The carriers' medians are weighted by the heat that each mode carries, and that of the free path needn't be the product of the other two. These medians follow whichever modes still carry the heat, so more scattering can raise them.", "Branches are counted from the lowest at each wavevector.", "The phonons' mesh has 375 wavevectors, and a listed mode's share of the heat is that of all its equivalent wavevectors together. The modes nearest Γ also stand for the longer waves that the mesh misses, so their shares, and those of the lowest frequencies, depend on the mesh.", "Tunnelling between branches is in the conductivity, and is left out of the shares of the heat and of the medians.", "Wavevectors q are in the reciprocal axes of the conventional cell.", "The values leave out spin–orbit coupling.", "The remaining notes are on the crystal's structure and ground state.", "In our tests on compounds of Rh, Ir, Pd, Pt or Au with oxygen or a halogen, the gap in r²SCAN was typically 30 to 50% narrower than HSE06's, which may itself be too wide.", "With spin–orbit coupling a gap in r²SCAN is usually too narrow, so it needn't be nearer the real one than the gap without."], "structure": {"cell": {"a": 10.286, "c": 11.64}, "sites": [["Ba", "18e", 0.3675, 0, 0.25], ["Y", "6a", 0, 0, 0.25], ["Ir", "6b", 0, 0, 0], ["O", "36f", 0.0184, 0.1684, 0.3857]], "relaxed_in": "r²SCAN", "starting_structure": "a guess, made by putting other elements into another crystal's structure, and relaxing or resizing it with learned potentials"}, "values": {"conductivity_W_per_m_K": 3.0, "conductivity_by_axis_W_per_m_K": {"a": 2.3, "b": 2.3, "c": 4.2}, "isotopically_pure_conductivity_W_per_m_K": 3.0, "conductivity_in_100_nm_grains_W_per_m_K": 2.4, "conductivity_by_axis_within_one_100_nm_grain_W_per_m_K": {"a": 1.9, "b": 1.9, "c": 3.5}, "frequency_below_which_heat_is_carried_in_100_nm_grains_cm-1": {"50%": 68, "90%": 212}, "percent_of_heat_by_the_lowest_three_branches_in_100_nm_grains": 57, "lattice_thermal_diffusivity_mm2_per_s": 1.2, "isochoric_heat_capacity_MJ_per_m3_K": 2.45, "heat_carriers": {"median_free_path_nm": 13, "median_speed_km_per_s": 2.5, "median_lifetime_ps": 5.3, "percent_of_heat_capacity_that_carries_half_the_heat": 1.3}, "frequency_below_which_heat_is_carried_cm-1": {"50%": 61, "90%": 159}, "percent_of_heat_by_frequency_cm-1": {"0 to 25": 8, "25 to 50": 33, "50 to 75": 24, "75 to 100": 7, "100 to 125": 10, "125 to 150": 3, "150 to 175": 6, "175 to 200": 1, "200 to 225": 2, "225 to 250": 1, "over 250": 5}, "percent_of_heat_by_branch": {"1": 19, "2": 21, "3": 25, "4": 3, "5": 1, "6": 0, "7 to 66": 31}, "modes_that_carry_the_most_heat": [{"branch": 3, "at": "q = (1/5, 0, 0)", "equivalent_wavevectors": 6, "frequency_cm-1": 36, "speed_km_per_s": 4.7, "lifetime_ps": 18, "percent_of_heat": 5.7}, {"branch": 3, "at": "q = (0, 0, 1/5)", "equivalent_wavevectors": 2, "frequency_cm-1": 32, "speed_km_per_s": 5.4, "lifetime_ps": 33, "percent_of_heat": 3.5}, {"branch": 2, "at": "q = (1/5, 0, 1/5)", "equivalent_wavevectors": 6, "frequency_cm-1": 27, "speed_km_per_s": 2.9, "lifetime_ps": 26, "percent_of_heat": 2.4}, {"branch": 1, "at": "q = (1/5, 0, 0)", "equivalent_wavevectors": 6, "frequency_cm-1": 19, "speed_km_per_s": 2.5, "lifetime_ps": 26, "percent_of_heat": 2.4}, {"branch": 2, "at": "q = (0, 1/5, 1/5)", "equivalent_wavevectors": 6, "frequency_cm-1": 28, "speed_km_per_s": 2.9, "lifetime_ps": 24, "percent_of_heat": 2.3}, {"branch": 3, "at": "q = (1/5, 0, 1/5)", "equivalent_wavevectors": 6, "frequency_cm-1": 47, "speed_km_per_s": 4.7, "lifetime_ps": 9.1, "percent_of_heat": 2.3}, {"branch": 3, "at": "q = (0, 1/5, 1/5)", "equivalent_wavevectors": 6, "frequency_cm-1": 45, "speed_km_per_s": 4.6, "lifetime_ps": 9.1, "percent_of_heat": 2.2}, {"branch": 2, "at": "q = (1/5, 0, 0)", "equivalent_wavevectors": 6, "frequency_cm-1": 20, "speed_km_per_s": 2.6, "lifetime_ps": 22, "percent_of_heat": 2.1}], "heat_capacity_weighted_anharmonic_linewidth_percent_of_frequency": 3.7, "cubic_forces_at_classical_thermal_displacements_percent_of_harmonic": 23, "four_phonon_percent_of_heat_carrying_phonons_scattering": 8, "tunnelling_percent_of_conductivity": 14}, "ground_state": {"method": "r²SCAN", "program": "dft", "energy_above_hull_meV_per_atom": 0, "magnetic_order": "none"}, "notes_on_the_results": {"notes": ["The conductivity would be 8% higher without four-phonon scattering, and 1% lower in the relaxation-time approximation.", "Our own correction for the longest sound waves, which phono3py's mesh samples poorly, gives 10% of the conductivity.", "The grains' walls are taken to scatter every phonon. The conductivity in grains includes 0.41 W/(m K) of tunnelling, which was calculated again with the walls' scattering added to the modes' widths. The values by axis within one grain include tunnelling.", "Tunnelling isn't calculated again for the mean values without four-phonon scattering and with one isotope of each element, but is held at 0.41 W/(m K).", "By the fitted force constants, the lowest optical mode at Γ is 84 cm⁻¹, moving the atoms mostly perpendicular to c, with 96% of its kinetic energy on Ba; and the lowest mode of the waves that double the cell, at q = (1/2, 0, 1/2), is 57 cm⁻¹, moving the atoms mostly perpendicular to c, with 59% of its kinetic energy on Ba, 20% on Ir, 10% on O and 10% on Y. A mode can be low because its atoms are heavy, so these shares needn't show which atom is held most loosely.", "A separate calculation of its harmonic spectrum, by frozen waves, found no imaginary mode at its own wavevectors."]}, "run_times": {"this_property": ["Drawing of randomly displaced supercells: 3 s on 4 vCPUs (AMD EPYC).", "r²SCAN single point, 68 runs: from 7 s (66 atoms, 4 k-points) to 36 s (110 atoms, 2×2×2 k-mesh) on 16 vCPUs, summing to 20 min.", "r²SCAN DFPT permittivity and Born charges with their ground state (22 atoms, 54 k-points, further k-points of its own for the field's response): 21 s on 16 vCPUs (AMD EPYC).", "phono3py and FourPhonon, phonon Boltzmann transport with three-phonon scattering and randomly sampled four-phonon processes, after a fit of force constants to given forces (22 atoms, 375 three-phonon q-points): 5.5 min on 16 vCPUs (AMD EPYC).", "Together these used 6.8 vCPU-hours."]}}